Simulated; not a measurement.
{"property": "local vibrational modes of a defect", "host": "3C-SiC", "formula": "SiC", "defect": "N on a site of C paired with a vacancy of Si", "symbol": "N_C–v_Si", "charge": "-1", "space_group_of_the_host": "F-43m", "series": ["Local modes of N on a site of C paired with another defect, in 3C-SiC", "Local modes of N_C–v_Si in 3C-SiC, by charge", "Local modes of N_C–v_Si(-1) across hosts"], "method": "Every value is calculated by DFT, and not measured, in the plane-wave PAW program VASP 6.6.1, and is in the meta-GGA r²SCAN unless it's under another method's name. The cell has 90 sites, on the lattice of r²SCAN in our DFT code, with one mean-value k-point, a cutoff of 500 eV and the PAW files C_GW_new, N_GW_new and Si. Its charge has a uniform background, and its forces no correction for that. Each run began with a rough one in PBEsol, from neutral atoms, whose mismatch in charge can set off a BRMIX warning there. The form and spin that it starts from were the lowest at this charge in HSE06, in a search of many sites, shapes and spins in our DFT code, on an earlier build, in which this charge is stable for some Fermi levels. That leaves out states whose carrier spreads into the host's bands. Such a search misses a lower form in about 4% of cases. r²SCAN relaxed that start, and moved the light atom (N#1) by ±0.02 Å along three axes. The other force constants began as the perfect supercell's in r²SCAN, with guessed springs for new bonds. Those that a local mode needs were then calculated, by further moves along it, until at least 95% of it lay along calculated moves. That analysis is by our own code. To compare methods, the screened hybrid HSE06 and the GGAs PBEsol and RPBE were each set to relax the defect in that cell, and to move one light atom there along its stiffest axis. All keep that one lattice. Each method's own would change its values. There is no dispersion term, spin–orbit coupling, temperature or zero-point expansion of the lattice.", "lab_check": "For modes of heavier atoms, r²SCAN passed a check against 45 measured lines in semiconductors, with none in an oxide. It found no mode for one. Its harmonic values of the rest were 2.0% off on average and 9% at worst, and its changes between defects in one host were 8% off, with the right sign in 269 of the 270 that were over 3%. HSE06 was about 2% off, and PBEsol and RPBE 3 to 4% too low. Over both H and heavier atoms, 45 isotope shifts were 4.6% off. Most of the measured lines were read in abstracts, reviews and tables, and no mode in a gap of the host's bands was among them.", "known_error": "In 95 defects in oxides, nitrides and other crystals with wide gaps, a cell of about twice this size changed local modes by 0.5% on average and 2.6% at most, but for one that relaxed otherwise. A 2×2×2 k-mesh changed those of about 120 defects by 0.2% on average and 3% at most. Harder PAW files at 950 eV changed 115 defects' modes by 0.5% on average and 7% at most. Moving every atom changed three defects' by at most 0.2%. A mode near a band's edge can count as local in one cell and not in another, and one can be missed if it's weakly localised, above all in a gap, or if it lies mostly on a displaced neighbour. Under 1,000 cm⁻¹ HSE06's values, which come from its forces, are now and then rough. ", "definitions": "A local mode here lies outside the perfect crystal's phonon bands (over 1% above their top, or in a gap and 2.5% clear of them), and has at least 30% of its kinetic energy on the light atoms and their neighbours. The defect's other atoms may have modes of their own, which are given apart, and only where they were calculated and lie over 2% above the bands. The point group is that of the atoms within about 3 Å of the defect, to 0.05 Å. Modes that it makes degenerate are given as one, at their mean, since the cell's shape and its k-points can split them, and can lower the point group too. Wavenumbers are harmonic unless they're called anharmonic, and are for each element's commonest isotope. Whether a mode shows in infrared absorption or Raman scattering isn't calculated. A light atom's force constants and own wavenumbers are with every other atom held, along its three principal axes, and aren't lines of a spectrum. Its quartiles are those of the wavenumbers among which its kinetic energy along that axis is shared once all atoms move. Inside the host's bands these are rough, since they rest mostly on the perfect crystal's force constants, and are no sharp lines. A small v is a vacancy.", "structure_in_r²SCAN": {"shape": "One N lies on a 4-fold site of C, with 3 Si at 1.77 Å. A 4-fold site of Si is empty, 2.13 Å from the N.", "point_group": "C3v", "atoms_Å": {"N#1": "0.000 0.000 0.000", "Si#2": "1.184 -0.930 0.930", "Si#3": "-0.932 1.185 0.931", "Si#4": "-0.931 -0.930 -1.185", "C#5": "0.071 2.409 -2.414", "C#6": "2.414 2.413 -0.070", "C#7": "2.415 0.066 -2.418"}, "largest_force_left_eV/Å": 0.007}, "electrons_in_r²SCAN": {"net_spin_μB": 2, "moments_in_the_atoms'_spheres_μB": {"C#5": 0.31, "C#6": 0.33, "C#7": 0.33}, "least_gap_within_one_spin_at_the_k_point_eV": 1.16, "energies_of_other_net_spins_above_it_unrelaxed_eV": {"0 μB, with every electron paired (opposed spins weren't tried, and may lie lower)": 0.72, "4 μB": 1.96}}, "top_of_the_host's_phonon_bands_in_r²SCAN": "965 cm⁻¹, from the force constants of a perfect cell of 216 sites. Those lack the long-range field of the longest longitudinal optical waves, which may lie higher, or in a gap. Without that field a gap among the optical bands can also close, and a mode in it then isn't listed.", "local_modes": "In r²SCAN none was found about N#1, whose motion is shared among the host's own modes, or only weakly localised.", "light_atoms_in_r²SCAN": [{"atom": "N#1", "neighbours_Å": {"Si#2": 1.77, "Si#4": 1.771, "Si#3": 1.771}, "principal_axes": [{"axis": "0.82 -0.44 0.38", "force_constant_eV/Å²": 28.7, "own_wavenumber_cm⁻¹": 747, "quartiles_cm⁻¹": [760, 800, 850]}, {"axis": "0.03 0.69 0.72", "force_constant_eV/Å²": 28.6, "own_wavenumber_cm⁻¹": 745, "quartiles_cm⁻¹": [760, 800, 850]}, {"axis": "0.58 0.58 -0.58", "force_constant_eV/Å²": 11.4, "own_wavenumber_cm⁻¹": 470, "quartiles_cm⁻¹": [360, 460, 560]}]}], "own_wavenumber_of_N#1_along_its_stiffest_axis": {"by_method_cm⁻¹": {"r²SCAN": 747, "HSE06": 755, "PBEsol": 734, "RPBE": 733}, "methods'_range_as_%_of_their_mean": 2.9}, "bonds_by_method_Å": {"mean from N#1 to Si#2, Si#4 and Si#3": {"r²SCAN": 1.771, "HSE06": 1.769, "PBEsol": 1.774, "RPBE": 1.778}}, "host_crystal": {"primitive_cell_Å": ["2.1783 -2.1783 0.0000", "-2.1783 0.0000 -2.1783", "2.1783 2.1783 0.0000"], "supercell_matrices": {"90 sites": [[1, 2, 4], [-1, 3, 1], [-4, -3, -2]]}}, "run_times": ["r²SCAN relaxation, force constants and local modes, in VASP, in the small cell (89 atoms): 890 s on 16 vCPUs (AMD EPYC).", "HSE06 relaxation and displacements, in VASP, in the small cell (89 atoms): 634 s on 32 vCPUs (Intel Xeon).", "PBEsol relaxation and displacements, in VASP, in the small cell (89 atoms): 265 s on 16 vCPUs (Intel Xeon).", "RPBE relaxation and displacements, in VASP, in the small cell (89 atoms): 380 s on 16 vCPUs (Intel Xeon).", "r²SCAN single point at another spin, in VASP, in the small cell, 2 runs (89 atoms): 127 to 155 s each on 16 vCPUs (Intel Xeon)."]}